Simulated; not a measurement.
{"material": "R-3m PdCoO₂(01-12) on I-42d AgAlS₂(101)", "family": "metals on semiconductors and insulators", "design": {"substrate": "AgAlS2", "film": "PdCoO2", "fit": 1}, "method": "One abrupt interface between two stoichiometric slabs in vacuum, at 0 K, with the film strained to the substrate. Indices are on the axes of each space group's standard setting. Each crystal was relaxed beforehand in r²SCAN+rVV10 in VASP. The learned potential PET-MAD ranked its faces and endings, and with D3 chose the arrangement, and but for magnetic metals and some other magnets set the film's thinning and inner displacements and each slab's far face, which DFT holds as they are. r²SCAN+rVV10 in our DFT code (PAW, 480 eV, dipole correction) relaxed up to 6 Å on each side of the interface, and the same atoms of each slab alone, for up to three pairs of endings. The values are those of the pair with the highest work of separation less the cost of its two cuts, which is the potential's less what the bare slabs gain in DFT. Band edges are those of the unstrained bulk crystals in HSE06, plus any spin–orbit shift from r²SCAN in VASP, lined up by the atoms' potentials in each slab's middle, and followed to the interface along any field there.", "check_against_measurements": {"summary": "The barriers were compared with published measurements on 249 pairs, whatever face was measured and with a pair's two barriers related by its measured gap, and were 0.45 eV off for electrons and 0.53 for holes (root mean square), with the largest misses on wide gaps. Their differences between two substrates under one metal beat predicting none, though for electrons only narrowly without the gaps of over 5 eV, but those between two metals on one substrate didn't: they were 0.44 eV off against 0.38, though 70% of those measured at 0.2 eV or more had the right sign. The works were compared with those of 62 pairs, mostly from liquid drops on ceramics or glass and then raised by 28% (the median by which the solid metals' calculated surface energies exceed their liquids' measured surface tensions), and were 0.76 J/m² too high on average, most of all on nitrides, SiC and diamond, and their differences were worse than predicting none (1.04 against 0.54 J/m²). The dipole is unchecked. Where two metals' barriers were calculated to differ by 0.65 eV or more, the measured difference was typically a third of that, so a ranking of metals is the calculation's, and may not hold in real contacts. The 25 electron barriers that were calculated at 0.6 eV or less, with 1.5 eV or more for holes, were 0.5 eV too low on average. About a fifth of the library was added after this comparison: most of its magnets, ordered alloys and semimetals, every crystal of over 24 atoms, and those with Pr, Nd or a noble gas. Eleven electron barriers with those metals, seven of them Cr's, were then 0.77 eV off, or 0.43 without Cr on BN, which was 2.2 eV too low. Three more were stopped unfinished.", "properties": {"electron barrier": {"bar": "missed, with an error in a change of substrate of 0.63 eV, against a bar of 0.40 and 1.31 for predicting no change", "least_change_taken_as_resolved": "0.65 eV"}, "hole barrier": {"bar": "missed, with an error in a change of substrate of 0.80 eV, against a bar of 0.40 and 1.71 for predicting no change", "least_change_taken_as_resolved": "0.8 eV"}}, "failed": {"a barrier's change between two metals on one substrate": "an error of 0.44 eV, against a bar of 0.40 and 0.38 for predicting no change", "work of separation": "an error in a change of 1.04 J/m², against a bar of 0.45 and 0.54 for predicting no change"}}, "warnings": ["Nothing tests how far the two crystals would react in time, or whether this interface could be grown. Other faces, endings or oxygen contents can give very different values."], "caution": "Some of these results are doubtful; see the notes after them.", "substrate": {"formula": "AgAlS2", "space_group": "I-42d", "lattice_lengths_A": [5.707, 5.707, 10.278], "face": "(101)", "cells_in_the_ending": 1, "outer_planes_before_relaxing": "S, Al at 0.4 Å, S at 1.0 Å, Al at 1.7 Å", "on_the_relaxed_bare_face": "each element's outermost atom lies at a depth of 0.0 Å for S, 1.0 Å for Al and 2.8 Å for Ag", "hse06_gap_eV": 3.19, "r2scan_rvv10_gap_without_spin_orbit_coupling_eV": 2.51, "spin_orbit_coupling_included": true, "bare_ionisation_energy_eV": 6.98, "bare_electron_affinity_eV": 3.78}, "film": {"formula": "PdCoO2", "space_group": "R-3m", "lattice_lengths_A": [2.817, 2.817, 17.74], "face": "(01-12)", "cells_in_the_ending": 1, "outer_planes_before_relaxing": "O, PdCo at 0.5 Å, O at 1.1 Å, O at 2.4 Å", "on_the_relaxed_bare_face": "each element's outermost atom lies at a depth of 0.0 Å for O, 0.6 Å for Co and 0.6 Å for Pd", "note": "The lattice lengths are the unstrained crystal's, and the bare levels the strained film's.", "bare_work_function_eV": 5.18}, "fit": "2 cells of PdCoO₂(01-12) on 1 of AgAlS₂(101), with [2-1-10] along [010], in 33.5 Å² and 72 atoms; the film is strained by +1.3% and −4.2% in the plane and +1.8% along its normal", "values": {"electron_barrier_eV": 1.74, "hole_barrier_eV": 1.45, "work_of_separation_J_per_m2": 1.56, "shortest_distance_across_A": 1.79, "interface_dipole_eV": -0.35}, "standard_errors": {}, "definitions": {"electron_barrier_eV": "The substrate's conduction edge less the Fermi level.", "hole_barrier_eV": "The Fermi level less the substrate's valence edge.", "work_of_separation_J_per_m2": "The energy to part the interface into two relaxed slabs, with the film still strained.", "shortest_distance_across_A": "The shortest distance between an atom of the substrate and one of the film.", "interface_dipole_eV": "How far joining raises the film's levels against the substrate's, from where a common vacuum level puts them."}, "search": ["the learned potential PET-MAD, with D3's dispersion, relaxed 32 placings of 2 pairs of endings, and has a work of separation of 1.56 J/m² for this one", "AgAlS₂ ends, before relaxing and in one cell of its face, in S, Al at 0.4 Å, S at 1.0 Å, Al at 1.7 Å", "PdCoO₂ ends, before relaxing and in one cell of its face, in O, PdCo at 0.5 Å, O at 1.1 Å, O at 2.4 Å"], "other_endings": ["in the same DFT with AgAlS₂ ending in Ag, S at 0.6 Å, Ag at 1.2 Å, S at 2.1 Å, which ranks 0.44 J/m² behind: electron barrier 1.54 eV, hole barrier 1.65 eV, dipole +0.20 eV and work of separation 1.12 J/m², with a bare ionisation energy of 6.64 eV for AgAlS₂ and O–Ag nearest across (its joined cell's furthest atom, of Ag, moved 1.06 Å)"], "bonding": "shortest distance across 1.79 Å (O–Al, the film's atom first); contacts within 1.17 times their covalent radii and 0.7 Å of both atoms' shortest: O–Al 3.0 per nm² at 1.79 Å, Co–S 3.0 per nm² at 2.28 Å", "structure": {"cell_A": [[5.708, 0.0, 0.0], [2.854, 5.878, 0.0], [0.0, 0.0, 44.8]], "symbols": "Ag S Ag S Al S Al S Ag S Ag S Al S Al S Ag S Ag S Al S Al S Ag S Ag S Al S Al S O Co Pd O O Co Pd O O Co Pd O O Co Pd O O Co Pd O O Co Pd O O Co Pd O O Co Pd O O Co Pd O O Co Pd O", "substrate_atoms": 32, "positions_from_the_learned_potential_A": [[5.91, 1.15, 7.49], [2.0, 2.58, 7.01], [6.01, 3.89, 8.27], [4.16, 0.29, 8.82], [2.78, 2.11, 9.03], [4.01, 3.88, 9.75], [2.86, 5.72, 10.41], [1.43, 1.53, 10.79], [5.69, 3.45, 11.63], [7.39, 5.26, 12.26], [2.85, 1.2, 12.89], [4.28, 3.14, 13.73], [2.85, 4.83, 14.14], [1.18, 0.77, 14.76], [5.71, 2.58, 15.38], [7.13, 4.28, 15.79], [2.85, 0.34, 16.63], [4.53, 2.15, 17.25], [2.85, 3.97, 17.88], [1.43, 0.03, 18.72], [5.71, 1.72, 19.13], [6.88, 3.54, 19.75], [5.71, 5.35, 20.37], [4.25, 1.19, 20.78], [2.77, 3.1, 21.73], [4.53, 4.9, 22.22], [5.53, 0.65, 22.89], [6.97, 2.63, 23.72], [5.7, 4.47, 24.1], [4.05, 0.31, 24.91], [2.9, 2.22, 25.2], [3.97, 4.18, 25.49], [2.59, 0.5, 37.79], [6.87, 5.4, 37.18], [2.59, 2.33, 37.13], [5.44, 4.25, 36.64], [6.87, 5.84, 35.39], [5.44, 4.77, 34.82], [4.02, 1.84, 34.79], [6.87, 3.71, 34.22], [5.44, 5.32, 33.0], [6.87, 4.25, 32.42], [2.59, 1.31, 32.42], [5.44, 3.18, 31.83], [6.87, 4.81, 30.62], [5.44, 3.74, 30.04], [4.01, 0.81, 30.04], [4.01, 2.67, 29.41], [5.44, 4.29, 28.25], [4.05, 3.25, 27.58], [2.58, 0.28, 27.67], [2.55, 2.16, 26.95], [5.44, 0.5, 37.79], [4.01, 5.4, 37.18], [5.44, 2.33, 37.13], [2.59, 4.25, 36.64], [4.02, 5.84, 35.39], [2.59, 4.77, 34.82], [1.16, 1.84, 34.79], [4.02, 3.71, 34.22], [2.59, 5.32, 33.0], [4.02, 4.25, 32.42], [5.44, 1.31, 32.42], [2.59, 3.18, 31.83], [4.01, 4.81, 30.62], [2.59, 3.74, 30.02], [1.17, 0.8, 30.03], [6.88, 2.68, 29.46], [2.59, 4.31, 28.21], [6.85, 3.2, 27.67], [5.44, 0.33, 27.69], [5.48, 2.18, 27.06]], "relaxed_positions_A": [[5.91, 1.15, 7.49], [2.0, 2.58, 7.01], [6.01, 3.89, 8.27], [4.16, 0.29, 8.82], [2.78, 2.11, 9.03], [4.01, 3.88, 9.75], [2.86, 5.72, 10.41], [1.43, 1.53, 10.79], [5.69, 3.45, 11.63], [7.39, 5.26, 12.26], [2.85, 1.2, 12.89], [4.28, 3.14, 13.73], [2.85, 4.83, 14.14], [1.18, 0.77, 14.76], [5.71, 2.58, 15.38], [7.13, 4.28, 15.79], [2.85, 0.34, 16.63], [4.53, 2.15, 17.25], [2.85, 3.97, 17.88], [1.43, 0.03, 18.72], [5.71, 1.72, 19.13], [6.88, 3.54, 19.75], [5.71, 5.35, 20.37], [4.24, 1.2, 20.77], [2.76, 3.11, 21.72], [4.53, 4.88, 22.22], [5.55, 0.65, 22.87], [6.97, 2.63, 23.73], [5.7, 4.47, 24.1], [4.06, 0.31, 24.87], [2.89, 2.21, 25.2], [3.96, 4.17, 25.51], [2.6, 0.52, 37.81], [6.88, 5.42, 37.2], [2.6, 2.36, 37.15], [5.46, 4.27, 36.67], [6.89, 5.87, 35.41], [5.46, 4.8, 34.84], [4.03, 1.86, 34.81], [6.89, 3.73, 34.25], [5.46, 5.35, 33.02], [6.88, 4.27, 32.44], [2.61, 1.33, 32.44], [5.46, 3.2, 31.86], [6.88, 4.82, 30.64], [5.45, 3.74, 30.06], [4.03, 0.82, 30.06], [4.03, 2.67, 29.44], [5.46, 4.29, 28.27], [4.07, 3.25, 27.59], [2.6, 0.28, 27.71], [2.56, 2.16, 26.97], [5.46, 0.52, 37.81], [4.03, 5.42, 37.2], [5.46, 2.36, 37.15], [2.6, 4.27, 36.67], [4.03, 5.87, 35.41], [2.6, 4.8, 34.84], [1.18, 1.86, 34.81], [4.03, 3.73, 34.25], [2.6, 5.35, 33.02], [4.03, 4.27, 32.44], [5.46, 1.33, 32.44], [2.61, 3.2, 31.85], [4.03, 4.82, 30.63], [2.61, 3.75, 30.04], [1.18, 0.81, 30.05], [6.89, 2.68, 29.47], [2.61, 4.3, 28.24], [6.86, 3.2, 27.69], [5.45, 0.34, 27.74], [5.5, 2.18, 27.07]], "largest_force_eV_per_A": 0.011}, "notes_on_the_results": {"known_limit": "Against measurements of liquid metals on crystals with a gap, this method's works of separation did worse than predicting no change. They are those of ideal, clean faces, and can be many times the measured ones, above all on diamond, SiC and nitrides. Our DFT code often warns that a k-mesh, which is shifted off Γ, lacks the crystal's symmetry. For 107 bulk crystals with that warning, the HSE06 gaps were within 0.1 eV of VASP's. Its effect on the slabs is untested. "}, "run_times": ["structure search with the learned potential PET-MAD and D3 (72 atoms): 107 s on 16 vCPUs (Intel Xeon).", "r²SCAN+rVV10 potentials and edges of a bulk crystal in our DFT code (8 atoms): 5 s on 16 vCPUs (AMD EPYC).", "HSE06 band edges of a bulk crystal in our DFT code (8 atoms): 9 s on 16 vCPUs (AMD EPYC).", "r²SCAN+rVV10 relaxation of a slab in our DFT code, 5 runs (32 to 72 atoms): 37 to 455 s each on 16 vCPUs (AMD EPYC, Intel Xeon).", "r²SCAN+rVV10 single point of a slab in our DFT code, 5 runs (32 to 72 atoms): 20 to 175 s each on 16 vCPUs (AMD EPYC, Intel Xeon)."]}